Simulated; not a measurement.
{"series": "Selective deposition: each precursor on a layer of BuSH [butanethiol] on hydroxylated monoclinic HfO₂(-111), with 2.3 terminal OH and 2.3 bridging OH per nm²", "what_changes": "the precursor", "about": "These values are gathered from the members' own records, and the series may have further members that aren't given here. A pair of members is compared in the methods that have both. The methods disagree on it if two put it in opposite orders, each by more than any stated margin, and it's otherwise too close to tell if one is within that margin. Signs are counted likewise. A percentage is null where the mean size is within the margin. Agreement between methods doesn't show that they're right.", "quantities": [{"quantity": "the whole precursor's adsorption energy on the full layer, in eV", "methods_and_checks": ["Plane-wave PAW DFT on slabs in the DFT code. Learned potentials proposed the structures, r²SCAN+rVV10 converged them, and any other method is a single point on those. Energies have no zero-point terms. Each member has the fastest of its searched reactions, by transition-state theory at 250 °C and 10 Pa, so the sort can change along the series. A product can fall back until its by-product leaves, or until a further step uses it up, which is assumed to take a second. An H atom that splits off an arriving molecule on a metal is assumed not to return. The layer is one packing in a small periodic cell, on an ideal slab, and a missing molecule repeats in every cell. A real layer has a range of gaps, and boundaries and dirt, and can spread aside to make room. A co-reactant can also change it, as by hydrolysing a silane's remaining ligands. So these numbers don't say whether a real film grows. No barrier in a layer has been checked against a measurement. Forty cases on layers were searched again, from another seed and with twice the effort. In r²SCAN+rVV10, 76 bound states moved by 0.06 eV on average (5% of the binding), and three were lower by 0.2 to 0.9 eV. 126 reactions' tops moved by 0.15 eV (13% of their mean distance from the gas's level): 12 were lower by 0.2 to 1.3 eV, and 14 higher by 0.2 to 1.0. So the fastest rate at 250 °C moved over a hundredfold on 17 of 75 faces. Both searches share their potentials and their rules for sites, and can miss the same path. These are calculated steps on ideal slabs, and no forecast of whether or where a film grows, even where the methods agree. A rule that we built on such steps called 22 of 50 published cases of selective deposition rightly (44%), where always saying “no selectivity” gets 25."], "members": [{"member": "Hf(NMe₂)₄ [tetrakis(dimethylamido)hafnium]", "r²SCAN+rVV10": -0.77, "rev-vdW-DF2": -0.66, "optB88-vdW": -1.02, "HSE06-D3(BJ)": -0.8, "ωB97M-V": -0.91}, {"member": "HfCl₄ [hafnium tetrachloride]", "note": "It binds more strongly beyond a barrier to its entry.", "r²SCAN+rVV10": -1.07, "rev-vdW-DF2": -0.82, "optB88-vdW": -1.08, "HSE06-D3(BJ)": -1.33, "ωB97M-V": -1.25}, {"member": "MoCl₅ [molybdenum pentachloride]", "r²SCAN+rVV10": -1.67, "rev-vdW-DF2": -1.39, "optB88-vdW": -1.69, "HSE06-D3(BJ)": -1.89}, {"member": "MoO₂Cl₂ [dichlorodioxomolybdenum]", "r²SCAN+rVV10": -1.24, "rev-vdW-DF2": -0.92, "optB88-vdW": -1.13, "HSE06-D3(BJ)": -1.46, "ωB97M-V": -1.26}, {"member": "Ru(EtCp)₂ [bis(ethylcyclopentadienyl)ruthenium]", "r²SCAN+rVV10": -0.69, "rev-vdW-DF2": -0.61, "optB88-vdW": -0.93, "HSE06-D3(BJ)": -0.73, "ωB97M-V": -0.84}, {"member": "Ru(tmm)(CO)₃ [tricarbonyl(trimethylenemethane)ruthenium]", "r²SCAN+rVV10": -0.5, "rev-vdW-DF2": -0.4, "optB88-vdW": -0.65, "HSE06-D3(BJ)": -0.49, "ωB97M-V": -0.57}], "agreement": {"margin": 0.1, "all methods": {"on_each_member's_sign": {"agree": 6, "disagree": 0}, "on_each_pair's_order": {"agree": 12, "disagree": 0, "too_close_to_tell": 3}}, "rev-vdW-DF2 against r²SCAN+rVV10": {"on_each_member's_sign": {"agree": 6, "disagree": 0}, "on_each_pair's_order": {"agree": 13, "disagree": 0, "too_close_to_tell": 2}, "mean_difference": 0.19, "mean_absolute_difference_as_percent_of_the_mean_size": 19.2, "mean_absolute_difference_in_changes_between_members_as_percent_of_their_mean_size": 24.1}, "optB88-vdW against r²SCAN+rVV10": {"on_each_member's_sign": {"agree": 6, "disagree": 0}, "on_each_pair's_order": {"agree": 12, "disagree": 0, "too_close_to_tell": 3}, "mean_difference": -0.0933, "mean_absolute_difference_as_percent_of_the_mean_size": 13.1, "mean_absolute_difference_in_changes_between_members_as_percent_of_their_mean_size": 33.6}, "HSE06-D3(BJ) against r²SCAN+rVV10": {"on_each_member's_sign": {"agree": 6, "disagree": 0}, "on_each_pair's_order": {"agree": 14, "disagree": 0, "too_close_to_tell": 1}, "mean_difference": -0.127, "mean_absolute_difference_as_percent_of_the_mean_size": 13.1, "mean_absolute_difference_in_changes_between_members_as_percent_of_their_mean_size": 26.9}, "ωB97M-V against r²SCAN+rVV10": {"on_each_member's_sign": {"agree": 5, "disagree": 0}, "on_each_pair's_order": {"agree": 8, "disagree": 0, "too_close_to_tell": 2}, "mean_difference": -0.112, "mean_absolute_difference_as_percent_of_the_mean_size": 13.1, "mean_absolute_difference_in_changes_between_members_as_percent_of_their_mean_size": 21.5}}}, {"quantity": "the energy of the fastest reaction's top on the full layer, from the reactants, in eV"}, {"quantity": "the whole precursor's adsorption energy on the layer with one molecule missing, in eV", "methods_and_checks": ["Plane-wave PAW DFT on slabs in the DFT code. Learned potentials proposed the structures, r²SCAN+rVV10 converged them, and any other method is a single point on those. Energies have no zero-point terms. Each member has the fastest of its searched reactions, by transition-state theory at 250 °C and 10 Pa, so the sort can change along the series. A product can fall back until its by-product leaves, or until a further step uses it up, which is assumed to take a second. An H atom that splits off an arriving molecule on a metal is assumed not to return. The layer is one packing in a small periodic cell, on an ideal slab, and a missing molecule repeats in every cell. A real layer has a range of gaps, and boundaries and dirt, and can spread aside to make room. A co-reactant can also change it, as by hydrolysing a silane's remaining ligands. So these numbers don't say whether a real film grows. No barrier in a layer has been checked against a measurement. Forty cases on layers were searched again, from another seed and with twice the effort. In r²SCAN+rVV10, 76 bound states moved by 0.06 eV on average (5% of the binding), and three were lower by 0.2 to 0.9 eV. 126 reactions' tops moved by 0.15 eV (13% of their mean distance from the gas's level): 12 were lower by 0.2 to 1.3 eV, and 14 higher by 0.2 to 1.0. So the fastest rate at 250 °C moved over a hundredfold on 17 of 75 faces. Both searches share their potentials and their rules for sites, and can miss the same path. These are calculated steps on ideal slabs, and no forecast of whether or where a film grows, even where the methods agree. A rule that we built on such steps called 22 of 50 published cases of selective deposition rightly (44%), where always saying “no selectivity” gets 25."], "members": [{"member": "Hf(NMe₂)₄ [tetrakis(dimethylamido)hafnium]", "r²SCAN+rVV10": -1.13, "rev-vdW-DF2": -1.0, "optB88-vdW": -1.45, "HSE06-D3(BJ)": -1.22, "ωB97M-V": -1.26}, {"member": "HfCl₄ [hafnium tetrachloride]", "r²SCAN+rVV10": -2.05, "rev-vdW-DF2": -1.65, "optB88-vdW": -1.85, "HSE06-D3(BJ)": -2.37, "ωB97M-V": -2.22}, {"member": "MoCl₅ [molybdenum pentachloride]", "r²SCAN+rVV10": -2.12, "rev-vdW-DF2": -1.89, "optB88-vdW": -2.16, "HSE06-D3(BJ)": -2.36}, {"member": "MoO₂Cl₂ [dichlorodioxomolybdenum]", "r²SCAN+rVV10": -2.0, "rev-vdW-DF2": -1.67, "optB88-vdW": -1.86, "HSE06-D3(BJ)": -2.21}, {"member": "Ru(EtCp)₂ [bis(ethylcyclopentadienyl)ruthenium]", "r²SCAN+rVV10": -1.03, "rev-vdW-DF2": -0.91, "optB88-vdW": -1.3, "HSE06-D3(BJ)": -1.1, "ωB97M-V": -1.22}, {"member": "Ru(tmm)(CO)₃ [tricarbonyl(trimethylenemethane)ruthenium]", "r²SCAN+rVV10": -0.87, "rev-vdW-DF2": -0.75, "optB88-vdW": -1.1, "HSE06-D3(BJ)": -0.89, "ωB97M-V": -0.98}], "agreement": {"margin": 0.1, "all methods": {"on_each_member's_sign": {"agree": 6, "disagree": 0}, "on_each_pair's_order": {"agree": 12, "disagree": 0, "too_close_to_tell": 3}}, "rev-vdW-DF2 against r²SCAN+rVV10": {"on_each_member's_sign": {"agree": 6, "disagree": 0}, "on_each_pair's_order": {"agree": 12, "disagree": 0, "too_close_to_tell": 3}, "mean_difference": 0.222, "mean_absolute_difference_as_percent_of_the_mean_size": 14.5, "mean_absolute_difference_in_changes_between_members_as_percent_of_their_mean_size": 20.9}, "optB88-vdW against r²SCAN+rVV10": {"on_each_member's_sign": {"agree": 6, "disagree": 0}, "on_each_pair's_order": {"agree": 12, "disagree": 0, "too_close_to_tell": 3}, "mean_difference": -0.0867, "mean_absolute_difference_as_percent_of_the_mean_size": 13.0, "mean_absolute_difference_in_changes_between_members_as_percent_of_their_mean_size": 39.5}, "HSE06-D3(BJ) against r²SCAN+rVV10": {"on_each_member's_sign": {"agree": 6, "disagree": 0}, "on_each_pair's_order": {"agree": 12, "disagree": 0, "too_close_to_tell": 3}, "mean_difference": -0.158, "mean_absolute_difference_as_percent_of_the_mean_size": 10.3, "mean_absolute_difference_in_changes_between_members_as_percent_of_their_mean_size": 20.9}, "ωB97M-V against r²SCAN+rVV10": {"on_each_member's_sign": {"agree": 4, "disagree": 0}, "on_each_pair's_order": {"agree": 5, "disagree": 0, "too_close_to_tell": 1}, "mean_difference": -0.15, "mean_absolute_difference_as_percent_of_the_mean_size": 11.8, "mean_absolute_difference_in_changes_between_members_as_percent_of_their_mean_size": 7.7}}}, {"quantity": "the energy of the fastest reaction's top on the layer with one molecule missing, from the reactants, in eV"}]}